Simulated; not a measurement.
{"property": "nucleation of a metal on a surface: a small cluster, flat against heaped", "metal": "Rh", "atoms": 4, "substrate": "bare β-Mo₂N(001)", "series": ["Rh clusters on bare β-Mo₂N(001), by the number of atoms", "Clusters of 4 atoms on bare β-Mo₂N(001), by the metal", "Clusters of 4 Rh atoms, by the substrate"], "slab": "The slab was cut from the bulk crystal, with 4 atomic layers. The lowest 2 are held at the bulk's places. Its cell has 96 atoms. In r²SCAN+rVV10 this slab is slightly lower with weak magnetic moments, which may be an artefact of the functional.", "method": "Plane-wave PAW DFT, with a dipole correction, a 3×3 k-mesh and 0.15 eV of Gaussian smearing, from which the energies are extrapolated to none. PBEsol (cutoff 510 eV) chose the structures. r²SCAN+rVV10 (510 eV) and RPBE (510 eV) relaxed those again wherever they give a value, with no wider search. All are on r²SCAN+rVV10's lattice. In the DFT code each final energy had a search for lower electronic states with collinear spins, which doesn't try every magnetic order. There is no spin–orbit, zero-point or thermal term, and no vibrations were calculated. The free atom is in each method's lowest state, which needn't be the real atom's.", "search": "The learned potentials PET-MAD-S v1.6.0 and PET-OMat-S v1.0.0 (with D3) and a third one relaxed 470 random, grown and altered starts, and any that split or came within 4.3 Å of its periodic image was dropped. PBEsol at 450 eV on a 2×2 k-mesh shifted off Γ began to relax 17 of their low structures, and went on with 5, of which 3 had the full settings. A potential also chose some of the relaxations' steps, but every structure here ends on DFT's own forces (at most 0.06 eV/Å, or 0.08 in the other relaxed methods).", "definitions": "A cluster is heaped if an atom sits on top of others, or stands over 1.2 Å above one and clearly further from the slab, so an upright one counts. Any other is called flat, and can be tilted, puckered or even three-dimensional. Either may be a saddle. One under which a bond of the slab has parted counts apart, as reacted. Reactions, alloying and defects weren't searched for. But for their difference, the energies are of the lower of flat and heaped, and a positive binding is a gain.", "known_errors": "This method missed our own marks against measurements. In r²SCAN+rVV10, dimers' binding on metals had a median error of 47% (0.09 eV; always guessing the measured median gives 34%), too strong in 6 of 14, with the right sign in 10 of 11 changes over 0.1 eV. Lone atoms' binding, nearly all on metals, had a median error of 26% (0.53 eV; always guessing the measured median gives 15%), too strong in 21 of 26, with the right sign in 48 of 62 changes over 0.1 eV. Whether the flat cluster of six is the lower gave the observed wetting in 50 of 59 pairs, and wrongly said 'wets' in 9 and 'does not wet' in 0, while guessing that metals alone are wetted gets 50. No nitride, silica or passivated face was among these. A search of twice the effort from another seed, on 25 random pairs of this sort, ended over 0.1 eV lower for 8 of 129 structures and as much higher for 1 (by at most 1.2 eV, or 11% of that one's binding against free atoms). It found 6 forms that the first hadn't, and missed 3. With a denser mesh (and a metal one layer thicker) or a wider sheet, the binding per atom of 12 clusters of four against free atoms moved by at most 0.09 eV (2%). Heaped less flat moved by at most 0.11 eV (10% of its mean size), but for one case whose new search missed the lowest heap, by 2.0 eV.", "doubts": ["Some of these results are doubtful; see the notes after them."], "energies_eV": {"heaped less flat, for the whole cluster (positive if flat is lower)": {"PBEsol": 1.08, "r²SCAN+rVV10": 0.98, "RPBE": 0.84}, "binding per atom, against lone adatoms": {"PBEsol": 0.05, "r²SCAN+rVV10": 0.03, "RPBE": -0.09}, "binding of the last atom, against a lone adatom": {"PBEsol": 0.42, "r²SCAN+rVV10": 0.39, "RPBE": 0.21}, "energy per atom over the bulk metal": {"PBEsol": 0.62, "r²SCAN+rVV10": 0.61, "RPBE": 0.48}, "binding per atom, against free atoms": {"PBEsol": 6.06, "r²SCAN+rVV10": 5.17, "RPBE": 4.5}, "binding against two clusters, of 2 and 2 atoms": {"PBEsol": 1.41, "r²SCAN+rVV10": 1.3, "RPBE": 1.23}}, "agreement_on_the_sign": {"heaped less flat, for the whole cluster (positive if flat is lower)": "all 3 methods agree", "binding per atom, against lone adatoms": "the methods disagree"}, "structures_in_PBEsol": {"surface_cell_ang": [[12.01, 0.0], [0.0, 12.01]], "flat": {"shape": "planar", "raised_atoms": 0, "distances_between_neighbours_ang": [2.67, 2.75, 2.81], "each_atom's_nearest_in_the_slab_ang": ["N 1.89", "Mo 2.47, Mo 2.51, Mo 2.60, Mo 2.65", "Mo 2.49, Mo 2.57, Mo 2.60, Mo 2.75", "Mo 2.46, Mo 2.54, Mo 2.68"], "heights_over_the_clean_slab's_highest_atom_but_H_ang": [1.48, 0.89, 1.44, 1.28], "largest_move_of_a_slab_atom_but_H_ang": 0.5, "bader_charge_e": -1.86, "atoms'_Hirshfeld_moments_muB": [0.0, 0.0, 0.0, 0.0], "moment_of_the_cell_muB": 0.0, "work_function_eV": 4.18, "binding_within_the_cluster_lifted_off_and_frozen_eV": 7.11, "binding_of_that_frozen_cluster_to_the_slab_eV": 17.11, "distance_to_its_periodic_image_ang": 6.6, "atoms_from_its_middle_ang": ["Rh 0.49 -0.07 0.21", "Rh 0.84 -2.73 -0.38", "Rh -2.17 0.08 0.16", "Rh 0.84 2.72 0.01"], "nearest_slab_atoms_ang": ["N 1.41 0.01 -1.45", "Mo -0.80 1.56 -1.43", "Mo -1.01 -1.47 -1.40", "Mo 2.65 -1.49 -1.61", "Mo 2.57 1.69 -1.53", "Mo -0.58 -4.55 -1.56", "Mo -3.57 1.47 -1.54", "Mo 2.43 -4.50 -1.56", "Mo -0.47 4.48 -1.53", "Mo -3.62 -1.46 -1.59", "Mo 2.41 4.50 -1.59", "Mo 0.96 -3.02 -3.28", "N -2.21 -3.10 -1.26", "N -2.15 3.11 -1.34", "N -5.14 0.03 -1.31", "N 4.05 -3.10 -1.27", "Mo 0.99 3.06 -3.36", "N 0.95 -6.00 -1.29"]}, "heaped": {"shape": "three-dimensional", "raised_atoms": 1, "distances_between_neighbours_ang": [2.46, 2.49, 2.49, 2.65, 2.66], "each_atom's_nearest_in_the_slab_ang": ["Mo 2.49, Mo 2.56, Mo 2.66, Mo 2.86", "Mo 3.31", "N 1.95", "Mo 2.49, Mo 2.56, Mo 2.66"], "heights_over_the_clean_slab's_highest_atom_but_H_ang": [1.37, 3.03, 1.54, 1.37], "largest_move_of_a_slab_atom_but_H_ang": 0.4, "bader_charge_e": -1.26, "atoms'_Hirshfeld_moments_muB": [0.0, 0.0, 0.0, 0.0], "moment_of_the_cell_muB": 0.0, "work_function_eV": 4.24, "binding_within_the_cluster_lifted_off_and_frozen_eV": 11.22, "binding_of_that_frozen_cluster_to_the_slab_eV": 11.92, "distance_to_its_periodic_image_ang": 9.4, "atoms_from_its_middle_ang": ["Rh -1.64 -0.99 -0.45", "Rh -0.37 0.37 1.20", "Rh 1.01 -1.02 -0.29", "Rh 1.00 1.64 -0.46"], "nearest_slab_atoms_ang": ["N 1.36 -1.34 -2.18", "Mo -0.33 0.34 -2.11", "Mo -3.25 0.17 -2.07", "Mo -0.16 3.25 -2.07", "Mo 2.75 0.42 -2.04", "Mo -0.41 -2.74 -2.04", "Mo -3.25 -2.67 -2.12", "Mo 2.68 3.26 -2.11", "Mo 2.75 -2.74 -2.24", "N -1.84 1.85 -2.02"]}}, "lone_adatom": {"binding_against_the_free_atom_eV": {"PBEsol": 6.01, "r²SCAN+rVV10": 5.14, "RPBE": 4.59}, "in_PBEsol": {"each_atom's_nearest_in_the_slab_ang": ["Mo 2.60, Mo 2.60, Mo 2.65, Mo 2.65"], "heights_over_the_clean_slab's_highest_atom_but_H_ang": [1.35], "largest_move_of_a_slab_atom_but_H_ang": 0.09, "bader_charge_e": -0.57, "atoms'_Hirshfeld_moments_muB": [0.0], "moment_of_the_cell_muB": 0.0, "work_function_eV": 3.9}}, "free_atom's_unpaired_electrons": {"PBEsol": 3.0, "r²SCAN+rVV10": 3.0, "RPBE": 3.0}, "bulk_metal_cohesive_energy_eV": {"PBEsol": 6.67, "r²SCAN+rVV10": 5.79, "RPBE": 4.99}, "clean_slab_in_PBEsol": {"work_function_eV": 3.91}, "other_runs": "Those of the lone adatom, the clean slab and the other references are in this pair's record of two atoms, and each smaller cluster's in its own.", "notes_on_the_results": {"doubts": ["With 2 and 3 Rh a reacted structure lies lower in PBEsol, so the intact ones that the energies use are only metastable.", "The clean slab is magnetic in r²SCAN+rVV10, which may be an artefact, and the energies there include whatever of that magnetism the metal quenches."]}, "run_times": ["relaxations with a learned potential, and not DFT, 5 runs (100 atoms): 1 to 24 s each on one shared H100.", "search for a cluster's structures on the learned potential PET-MAD-S v1.6.0 (100 atoms): 1,064 s on 8 vCPUs (AMD EPYC).", "search for a cluster's structures on the learned potential PET-OMat-S v1.0.0 (100 atoms): 370 s on 8 vCPUs (AMD EPYC).", "PBEsol points of a first look at a cluster, in the DFT code, 6 runs (100 atoms): 120 to 163 s each on 16 vCPUs (AMD EPYC).", "PBEsol points of a first look at a cluster (first steps chosen on PET-MAD-S v1.6.0, corrected to them), in the DFT code, 6 runs (100 atoms): 144 to 406 s each on 16 vCPUs (AMD EPYC, Intel Xeon).", "PBEsol points of a first look at a cluster (first steps chosen on PET-OMat-S v1.0.0, corrected to them), in the DFT code, 5 runs (100 atoms): 129 to 299 s each on 16 vCPUs (AMD EPYC, Intel Xeon).", "PBEsol points that relax a cluster (first steps chosen on PET-OMat-S v1.0.0, corrected to them), in the DFT code (100 atoms): 515 s on 8 vCPUs (Intel Xeon).", "PBEsol points that relax a cluster (first steps chosen on PET-MAD-S v1.6.0, corrected to them), in the DFT code, 2 runs (100 atoms): 164 to 331 s each on 8 vCPUs (Intel Xeon).", "PBEsol points that relax a cluster, in the DFT code, 2 runs (100 atoms): 127 to 601 s each on 8 vCPUs (Intel Xeon).", "PBEsol points that relax a cluster, with the search for lower states (first steps chosen on PET-OMat-S v1.0.0, corrected to them), in the DFT code (100 atoms): 330 s on 32 vCPUs (AMD EPYC).", "PBEsol points that relax a cluster, with the search for lower states (first steps chosen on PET-MAD-S v1.6.0, corrected to them), in the DFT code (100 atoms): 332 s on 32 vCPUs (AMD EPYC).", "PBEsol points that relax a cluster, with the search for lower states, in the DFT code (100 atoms): 377 s on 32 vCPUs (AMD EPYC).", "r²SCAN+rVV10 points that relax a cluster, with the search for lower states (first steps chosen on PET-OMat-S v1.0.0, corrected to them), in the DFT code (100 atoms): 1,144 s on 32 vCPUs (AMD EPYC).", "RPBE points that relax a cluster, with the search for lower states (first steps chosen on PET-OMat-S v1.0.0, corrected to them), in the DFT code (100 atoms): 492 s on 32 vCPUs (AMD EPYC).", "PBEsol single points of a cluster lifted off its slab, with the search for lower states, in the DFT code, 2 runs (4 atoms): 86 to 94 s each on 8 vCPUs (AMD EPYC, Intel Xeon).", "r²SCAN+rVV10 points that relax a cluster, with the search for lower states, in the DFT code (100 atoms): 902 s on 32 vCPUs (AMD EPYC).", "RPBE points that relax a cluster, with the search for lower states, in the DFT code (100 atoms): 446 s on 32 vCPUs (AMD EPYC)."]}